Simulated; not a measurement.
{"subject": "Diffusion of the Al vacancy along the coincidence interface of NiAl(110) with O-terminated α-quartz SiO2(0001)", "series": ["Vacancies, alone or with a guest, diffusing along the coincidence interface of NiAl(110) with O-terminated α-quartz SiO2(0001), in which the moving element changes", "Diffusion of the Al vacancy along interfaces of NiAl (CsCl type), in which the liner or cap changes"], "method": "Plane-wave PAW r²SCAN, at a cutoff of 540 eV, with no spin–orbit coupling, zero-point energy, tunnelling or entropy. The periodic cell has 320 sites and one defect, 8.6 Å from its images. Its size is fixed, as are the atoms at its second interface, 12.1 Å away through the NiAl and 10.9 Å on the other side. The perfect crystal's cell has 128 sites, and meshes that are about as dense. A learned potential proposed the defect's forms and the hops between them, some of several atoms at once, from 4.5 Å into the NiAl, where heights are negative, to 1.0 Å beyond the interface. An optimiser of ours then relaxed on r²SCAN's forces the forms that might be lowest, and the forms and saddles of the lowest routes, aiming at 0.03 eV/Å, on 2 k-points and with a Gaussian smearing of 0.25 eV. Those runs had no spin. For some lesser hop it found only a path that stays under the route's top, and no saddle. Hops in which atoms pass from site to site in a ring round the cell, or that take an antisite about half its width from the rest of the defect, were left out. Each relaxed hop was traced from end to end, in steps that move no atom by more than about 1 Å, so a short one may have no points but its ends and its top. No frequencies were calculated. Each energy is a single point on 14 k-points, with a search for lower electronic states, extrapolated from a smearing of 0.15 eV. There the program solves a few k-points and interpolates to the rest, and the search's trials take a coarser mesh. The other methods are such single points on r²SCAN's deciding structures, on 14 k-points, scaled to their own volume of NiAl: PBEsol (510 eV, lengths × 0.9993) and RPBE (510 eV, lengths × 1.0186). Lengths, charges and moments are r²SCAN's. A route is a chain of hops that carries the defect on without end, at least partly along the named direction, and its migration barrier is its highest point over that defect's lowest form. Either element could hop into the vacancy, making antisites near it (up to three in the search's starts), so the defect is any such group that lacks one Al atom, and it travels whole. Routes that need a second vacancy are left out. The clean interface has the crystal's composition, and a strongly bound defect may mean that a real one doesn't. Each migration barrier counts from the lowest state in its own cell, so where the interface binds the mover it can have a higher one than the crystal and still carry more.", "known_errors": "In random cases without a gap, a second search, twice as hard and on another potential, changed the easiest direction's value by 0.03 eV on average (2% of the mean value), and by over 0.1 eV in 4 of 32, and the other direction's by 0.02 eV on average (1% of the mean value), and by over 0.1 eV in 3 of 32. In tests, mostly of metals' grain boundaries, a new search in a cell of about twice the area changed the easiest direction's value by 0.15 eV on average (8% of the mean value), and by over 0.1 eV in 7 of 12, and the other direction's by 0.13 eV on average (6% of the mean value), and by over 0.1 eV in 3 of 11. One ordered boundary or interface at 0 K isn't a real one, which is more disordered and has many routes. ", "lab_check": "This sort missed its lab check, of activation energies along wires' interfaces. Differences between liners or caps were off by 0.39 eV, or 128% of their measured size. Real liners and caps are often amorphous, and ours are crystals.", "clean_interface": {"method": "r²SCAN", "surface_cells_of_wire_and_partner": [15, 8], "angle_between_their_shortest_lattice_vectors_deg": 30.0, "wire_strain_percent": 0, "partner_principal_strains_percent": [2.9, 0.8], "wire_thickness_A": 12.1, "partner_thickness_A": 10.9, "wire_atoms_in_a_full_layer": 30, "wire_atoms_added_at_the_interface": 4, "wires_outer_layers": [{"atoms": 5, "spacing_from_the_partners_first_layer_A": 0.46}, {"atoms": 29, "spacing_from_the_partners_first_layer_A": 2.39}], "pairs_across_the_interface": {"Al-O": {"shortest_A": 1.72, "within_2.24_A": {"pairs_per_nm2": 14.4, "mean_A": 1.88}}, "Al-Si": {"shortest_A": 2.82}, "Ni-O": {"shortest_A": 2.18, "within_2.28_A": {"pairs_per_nm2": 1.1, "mean_A": 2.21}}, "Ni-Si": {"shortest_A": 3.21}}, "work_of_separation_J_m2": 5.68, "parted_face": "The faces keep the interface's own arrangement or number of atoms, so they aren't both perfect.", "work_of_adhesion_against_a_perfect_face_J_m2": 5.0, "work_of_parting_one_layer_within_the_wire_J_m2": 3.37, "bonds_that_the_partners_bare_face_formed_A": {"O-O": [1.44, 1.61, 1.61, 1.61, 1.61, 1.62, 1.62]}, "partner": "Every layer of it has distorted, by 0.31 to 1.19 Å.", "found_by": "learned potentials' searches over translations and the number of the wire's formula units, with the lowest forms relaxed in r²SCAN. The orientation and termination were chosen, and the interface was kept sharp.", "antisites": "The clean interface already has Ni on sites of the crystal's Al (1.3 to 1.6 Å from the plane). Sites here are named by their atoms in the clean cell. So a guest or vacancy in such an atom's place is really on the other sublattice, and its binding includes that antisite's removal, while the other element in its place restores the crystal's order."}, "in_the_perfect_crystal": [{"defect": "the Al vacancy", "searched": {"PET-MAD": {"starts": 131, "forms": 92, "paths": 48}, "r²SCAN": {"forms": 8, "paths": 1}}, "forms": [{"form": "A", "antisites": ["Ni on Al, 2.5 Å from the empty site"], "element_of_the_empty_site": "Ni", "emptiest_Ni_site_before_it_was_emptied": {"neighbours_A": {"Al": [2.48, 2.48, 2.48, 2.48, 2.48, 2.48, 2.48, 2.48], "Ni": [2.86, 2.86, 2.86, 2.86, 2.86, 2.86]}, "next_atom_beyond_those_A": 4.05, "Voronoi_volume_A3": 11.7}, "nearest_atom_to_that_site_now_A": 2.33, "over_the_lowest_form_eV": {"r²SCAN": 0.0}}, {"form": "B", "antisites": ["Ni on Al, 4.7 Å from the empty site"], "element_of_the_empty_site": "Ni", "emptiest_Ni_site_before_it_was_emptied": {"neighbours_A": {"Al": [2.48, 2.48, 2.48, 2.48, 2.48, 2.48, 2.48, 2.48], "Ni": [2.86, 2.86, 2.86, 2.86, 2.86, 2.86]}, "next_atom_beyond_those_A": 4.05, "Voronoi_volume_A3": 11.7}, "nearest_atom_to_that_site_now_A": 2.42, "over_the_lowest_form_eV": {"r²SCAN": 0.09}}, {"form": "C", "emptiest_Al_site_before_it_was_emptied": {"neighbours_A": {"Ni": [2.48, 2.48, 2.48, 2.48, 2.48, 2.48, 2.48, 2.48], "Al": [2.86, 2.86, 2.86, 2.86, 2.86, 2.86]}, "next_atom_beyond_those_A": 4.05, "Voronoi_volume_A3": 11.7}, "nearest_atom_to_that_site_now_A": 2.44, "over_the_lowest_form_eV": {"r²SCAN": 0.48}}, {"form": "D", "antisites": ["Al on Ni, 5.0 Å from the empty site", "Ni on Al, 2.5 Å from the empty site", "Ni on Al, 4.7 Å from the empty site"], "element_of_the_empty_site": "Ni", "emptiest_Ni_site_before_it_was_emptied": {"neighbours_A": {"Al": [2.48, 2.48, 2.48, 2.48, 2.48, 2.48, 2.48, 2.48], "Ni": [2.86, 2.86, 2.86, 2.86, 2.86, 2.86]}, "next_atom_beyond_those_A": 4.05, "Voronoi_volume_A3": 11.7}, "nearest_atom_to_that_site_now_A": 2.07, "over_the_lowest_form_eV": {"r²SCAN": 1.7}}, {"form": "E", "antisites": ["Al on Ni, 4.0 Å from the empty site", "Ni on Al, 2.5 Å from the empty site", "Ni on Al, 4.7 Å from the empty site"], "element_of_the_empty_site": "Ni", "emptiest_Ni_site_before_it_was_emptied": {"neighbours_A": {"Al": [2.48, 2.48, 2.48, 2.48, 2.48, 2.48, 2.48, 2.48], "Ni": [2.86, 2.86, 2.86, 2.86, 2.86, 2.86]}, "next_atom_beyond_those_A": 4.05, "Voronoi_volume_A3": 11.7}, "nearest_atom_to_that_site_now_A": 2.27, "over_the_lowest_form_eV": {"r²SCAN": 1.79}}, {"form": "F", "antisites": ["Al on Ni, 4.0 Å from the empty site", "Ni on Al, 2.5 Å from the empty site", "Ni on Al, 4.7 Å from the empty site"], "element_of_the_empty_site": "Ni", "emptiest_Ni_site_before_it_was_emptied": {"neighbours_A": {"Al": [2.48, 2.48, 2.48, 2.48, 2.48, 2.48, 2.48, 2.48], "Ni": [2.86, 2.86, 2.86, 2.86, 2.86, 2.86]}, "next_atom_beyond_those_A": 4.05, "Voronoi_volume_A3": 11.7}, "nearest_atom_to_that_site_now_A": 2.23, "over_the_lowest_form_eV": {"r²SCAN": 1.84}}, {"form": "G", "antisites": ["Al on Ni, 5.0 Å from the empty site", "Ni on Al, 4.7 Å from the empty site", "Ni on Al, 4.7 Å from the empty site"], "element_of_the_empty_site": "Ni", "emptiest_Ni_site_before_it_was_emptied": {"neighbours_A": {"Al": [2.48, 2.48, 2.48, 2.48, 2.48, 2.48, 2.48, 2.48], "Ni": [2.86, 2.86, 2.86, 2.86, 2.86, 2.86]}, "next_atom_beyond_those_A": 4.05, "Voronoi_volume_A3": 11.7}, "nearest_atom_to_that_site_now_A": 2.18, "over_the_lowest_form_eV": {"r²SCAN": 1.9}}, {"form": "H", "antisites": ["Al on Ni, 4.0 Å from the empty site", "Ni on Al, 4.7 Å from the empty site", "Ni on Al, 4.7 Å from the empty site"], "element_of_the_empty_site": "Ni", "emptiest_Ni_site_before_it_was_emptied": {"neighbours_A": {"Al": [2.48, 2.48, 2.48, 2.48, 2.48, 2.48, 2.48, 2.48], "Ni": [2.86, 2.86, 2.86, 2.86, 2.86, 2.86]}, "next_atom_beyond_those_A": 4.05, "Voronoi_volume_A3": 11.7}, "nearest_atom_to_that_site_now_A": 2.38, "over_the_lowest_form_eV": {"r²SCAN": 1.95}}], "main_hops": [{"hop": 1, "between_forms": ["C", "C"], "atoms_that_move_A": [["Al", 2.81]], "Al_at_the_top": {"neighbours_A": {"Ni": [2.29, 2.29, 2.29, 2.29]}, "next_atom_beyond_those_A": 3.16, "Voronoi_volume_A3": 15.6, "Bader_charge_e": 1.86}, "top_over_its_two_ends_eV": {"r²SCAN": [1.51, 1.51]}, "top_over_the_lowest_form_eV": {"r²SCAN": 1.99}}], "lowest_route_in_any_direction": {"hops_in_a_repeat": 1, "repeat_A": 2.86, "highest_hop": 1, "migration_barrier_eV": {"r²SCAN": 1.99, "PBEsol": 1.91, "RPBE": 1.65}}}], "at_the_interface": [{"defect": "the Al vacancy", "searched": {"PET-MAD": {"starts": 822, "forms": 336, "paths": 404}, "r²SCAN": {"forms": 35, "paths": 14, "further_tops_looked_at": 11}}, "forms": [{"form": "A", "antisites": ["Ni on Al, 4.7 Å from the empty site"], "atoms_between_sites": ["Al"], "element_of_the_empty_site": "Ni", "emptiest_Ni_site_before_it_was_emptied": {"height_A": -1.55, "neighbours_A": {"Al": [2.29, 2.31, 2.48, 2.52, 2.61], "Ni": [2.48, 2.59, 2.74]}, "next_atom_beyond_those_A": 2.88, "Voronoi_volume_A3": 14.7}, "nearest_atom_to_that_site_now_A": 2.12, "over_the_lowest_form_eV": {"r²SCAN": 0.0}}, {"form": "B", "antisites": ["Ni on Al, 4.7 Å from the empty site"], "element_of_the_empty_site": "Ni", "emptiest_Ni_site_before_it_was_emptied": {"height_A": -1.55, "neighbours_A": {"Al": [2.29, 2.31, 2.48, 2.52, 2.61], "Ni": [2.48, 2.59, 2.74]}, "next_atom_beyond_those_A": 2.88, "Voronoi_volume_A3": 14.7}, "nearest_atom_to_that_site_now_A": 2.11, "over_the_lowest_form_eV": {"r²SCAN": 0.01}}, {"form": "C", "antisites": ["Al on Ni, 2.5 Å from the empty site", "Ni on Al, 2.3 Å from the empty site", "Ni on Al, 4.7 Å from the empty site"], "atoms_between_sites": ["Al"], "element_of_the_empty_site": "Ni", "emptiest_Ni_site_before_it_was_emptied": {"height_A": -1.55, "neighbours_A": {"Al": [2.29, 2.31, 2.48, 2.52, 2.61], "Ni": [2.48, 2.59, 2.74]}, "next_atom_beyond_those_A": 2.88, "Voronoi_volume_A3": 14.7}, "nearest_atom_to_that_site_now_A": 2.04, "host_atoms_well_off_their_sites": 1, "over_the_lowest_form_eV": {"r²SCAN": 0.4}}, {"form": "D", "emptiest_Al_site_before_it_was_emptied": {"height_A": -0.93, "neighbours_A": {"O": [1.91, 2.0]}, "next_atom_beyond_those_A": 2.55, "Voronoi_volume_A3": 12.9}, "nearest_atom_to_that_site_now_A": 2.28, "over_the_lowest_form_eV": {"r²SCAN": 0.96}}, {"form": "E", "antisites": ["Al on Ni, 2.4 Å from the empty site", "Ni on Al, 2.5 Å from the empty site", "Ni on Al, 2.5 Å from the empty site"], "atoms_between_sites": ["Al", "Al"], "element_of_the_empty_site": "Ni", "emptiest_Ni_site_before_it_was_emptied": {"height_A": -3.47, "neighbours_A": {"Ni": [2.37, 2.72, 2.74, 2.74, 2.79, 2.86], "Al": [2.4, 2.43, 2.45, 2.52, 2.53, 2.54, 2.61]}, "next_atom_beyond_those_A": 3.11, "Voronoi_volume_A3": 11.6}, "nearest_atom_to_that_site_now_A": 1.85, "host_atoms_well_off_their_sites": 1, "over_the_lowest_form_eV": {"r²SCAN": 1.05}}, {"form": "F", "emptiest_Al_site_before_it_was_emptied": {"height_A": -1.42, "neighbours_A": {"Ni": [2.4, 2.4, 2.41, 2.45, 2.46, 2.47]}, "next_atom_beyond_those_A": 2.75, "Voronoi_volume_A3": 14.0}, "nearest_atom_to_that_site_now_A": 2.25, "over_the_lowest_form_eV": {"r²SCAN": 1.11}}, {"form": "G", "emptiest_Al_site_before_it_was_emptied": {"height_A": -0.93, "neighbours_A": {"O": [1.91, 2.0]}, "next_atom_beyond_those_A": 2.55, "Voronoi_volume_A3": 12.9}, "nearest_atom_to_that_site_now_A": 2.28, "over_the_lowest_form_eV": {"r²SCAN": 1.12}}, {"form": "H", "emptiest_Al_site_before_it_was_emptied": {"height_A": -1.15, "neighbours_A": {"O": [1.97]}, "next_atom_beyond_those_A": 2.45, "Voronoi_volume_A3": 15.0}, "nearest_atom_to_that_site_now_A": 2.45, "over_the_lowest_form_eV": {"r²SCAN": 1.15}}, {"form": "I", "emptiest_Al_site_before_it_was_emptied": {"height_A": -1.17, "neighbours_A": {"O": [1.92]}, "next_atom_beyond_those_A": 2.42, "Voronoi_volume_A3": 13.6}, "nearest_atom_to_that_site_now_A": 2.18, "over_the_lowest_form_eV": {"r²SCAN": 1.17}}, {"form": "J", "emptiest_Al_site_before_it_was_emptied": {"height_A": 0.79, "neighbours_A": {"O": [1.72, 1.82, 2.05, 2.06]}, "next_atom_beyond_those_A": 2.42, "Voronoi_volume_A3": 9.9}, "nearest_atom_to_that_site_now_A": 1.9, "host_atoms_well_off_their_sites": 2, "over_the_lowest_form_eV": {"r²SCAN": 1.39}}, {"form": "K", "emptiest_Al_site_before_it_was_emptied": {"height_A": -3.53, "neighbours_A": {"Ni": [2.33, 2.33, 2.45, 2.47, 2.49, 2.51, 2.51, 2.54, 2.69, 2.95], "Al": [2.77, 2.78, 2.91, 2.95]}, "next_atom_beyond_those_A": 3.7, "Voronoi_volume_A3": 11.3}, "nearest_atom_to_that_site_now_A": 1.89, "over_the_lowest_form_eV": {"r²SCAN": 1.43}}, {"form": "L", "emptiest_Al_site_before_it_was_emptied": {"height_A": -3.32, "neighbours_A": {"Ni": [2.32, 2.37, 2.43, 2.43, 2.44, 2.47, 2.47, 2.51]}, "next_atom_beyond_those_A": 2.81, "Voronoi_volume_A3": 11.3}, "nearest_atom_to_that_site_now_A": 1.8, "over_the_lowest_form_eV": {"r²SCAN": 1.45}}, {"form": "M", "emptiest_Al_site_before_it_was_emptied": {"height_A": -1.28, "neighbours_A": {"Ni": [2.38, 2.44, 2.44, 2.45, 2.5, 2.54]}, "next_atom_beyond_those_A": 2.84, "Voronoi_volume_A3": 15.5}, "nearest_atom_to_that_site_now_A": 2.34, "over_the_lowest_form_eV": {"r²SCAN": 1.47}}, {"form": "N", "emptiest_Al_site_before_it_was_emptied": {"height_A": -3.33, "neighbours_A": {"Ni": [2.36, 2.41, 2.44, 2.45, 2.48, 2.49, 2.56, 2.57, 2.87], "Al": [2.82, 2.83, 2.87, 2.87, 2.9]}, "next_atom_beyond_those_A": 3.94, "Voronoi_volume_A3": 11.6}, "nearest_atom_to_that_site_now_A": 1.99, "over_the_lowest_form_eV": {"r²SCAN": 1.68}}], "main_hops": [{"hop": 1, "between_forms": ["G", "H"], "atoms_that_move_A": [["Al", 2.69], ["O", 0.85]], "Al_at_the_top": {"height_A": -1.03, "neighbours_A": {"O": [1.69], "Ni": [2.29, 2.3]}, "next_atom_beyond_those_A": 3.12, "Voronoi_volume_A3": 18.4, "moment_muB": 0.0}, "top_over_its_two_ends_eV": {"r²SCAN": [0.62, 0.59]}, "top_over_the_lowest_form_eV": {"r²SCAN": 1.74}}, {"hop": 2, "between_forms": ["D", "I"], "atoms_that_move_A": [["Al", 2.78]], "Al_at_the_top": {"height_A": -1.05, "neighbours_A": {"O": [1.73]}, "next_atom_beyond_those_A": 2.25, "Voronoi_volume_A3": 17.9}, "top_over_its_two_ends_eV": {"r²SCAN": [1.01, 0.79]}, "top_over_the_lowest_form_eV": {"r²SCAN": 1.96}}, {"hop": 3, "between_forms": ["I", "H"], "atoms_that_move_A": [["Al", 2.99], ["Al", 0.82]], "Al_at_the_top": {"height_A": -0.99, "neighbours_A": {"Ni": [2.27, 2.32, 2.33]}, "next_atom_beyond_those_A": 3.26, "Voronoi_volume_A3": 20.4, "moment_muB": 0.0}, "top_over_its_two_ends_eV": {"r²SCAN": [1.26, 1.28]}, "top_over_the_lowest_form_eV": {"r²SCAN": 2.43}}, {"hop": 4, "between_forms": ["J", "F"], "atoms_that_move_A": [["Al", 2.83], ["O", 1.1], ["Al", 1.05]], "Al_at_the_top": {"height_A": -0.17, "neighbours_A": {"O": [1.78, 1.86]}, "next_atom_beyond_those_A": 2.32, "Voronoi_volume_A3": 13.7, "Bader_charge_e": 2.12}, "top_over_its_two_ends_eV": {"r²SCAN": [1.4, 1.67]}, "top_over_the_lowest_form_eV": {"r²SCAN": 2.79}}, {"hop": 5, "between_forms": ["C", "E"], "atoms_that_move_A": [["Ni", 2.77]], "Ni_at_the_top": {"height_A": -2.45, "neighbours_A": {"Al": [2.14, 2.25, 2.28], "Ni": [2.35]}, "next_atom_beyond_those_A": 2.77, "Voronoi_volume_A3": 15.1}, "top_over_its_two_ends_eV": {"r²SCAN": [2.47, 1.82]}, "top_over_the_lowest_form_eV": {"r²SCAN": 2.87}}, {"hop": 6, "between_forms": ["M", "L"], "atoms_that_move_A": [["Al", 2.82]], "Al_at_the_top": {"height_A": -2.13, "neighbours_A": {"Ni": [2.25, 2.25, 2.26, 2.39]}, "next_atom_beyond_those_A": 2.86, "Voronoi_volume_A3": 16.8}, "top_over_its_two_ends_eV": {"r²SCAN": [1.53, 1.55]}, "top_over_the_lowest_form_eV": {"r²SCAN": 3.0}}, {"hop": 7, "between_forms": ["N", "K"], "atoms_that_move_A": [["Al", 2.84], ["Al", 2.69]], "Al_at_the_top": {"height_A": -4.34, "neighbours_A": {"Ni": [2.27, 2.27, 2.31, 2.35]}, "next_atom_beyond_those_A": 2.89, "Voronoi_volume_A3": 15.0}, "top_over_its_two_ends_eV": {"r²SCAN": [1.38, 1.63]}, "top_over_the_lowest_form_eV": {"r²SCAN": 3.06}}], "lowest_route_along_[001]": {"hops_in_a_repeat": 4, "repeat_A": {"[001]": 8.59, "[1-10]": 0.0}, "highest_hop": 3, "migration_barrier_eV": {"r²SCAN": 2.43, "PBEsol": 2.69, "RPBE": 2.13}}, "lowest_route_along_[1-10]": {"hops_in_a_repeat": 13, "repeat_A": {"[001]": 0.0, "[1-10]": 20.25}, "highest_hop": 7, "migration_barrier_eV": {"r²SCAN": 3.06, "PBEsol": 2.98, "RPBE": 2.58}}}], "result": {"in the perfect crystal": {"migration_barrier_eV": {"r²SCAN": 1.99, "PBEsol": 1.91, "RPBE": 1.65}}, "along [001]": {"migration_barrier_eV": {"r²SCAN": 2.43, "PBEsol": 2.69, "RPBE": 2.13}}, "along [1-10]": {"migration_barrier_eV": {"r²SCAN": 3.06, "PBEsol": 2.98, "RPBE": 2.58}}, "segregation_energy_eV_negative_if_bound": {"r²SCAN": -1.34, "PBEsol": -1.33, "RPBE": -1.22}, "easiest_top_over_the_lowest_state_in_the_perfect_crystal_eV": {"r²SCAN": 1.09, "PBEsol": 1.36, "RPBE": 0.91}, "easiest_direction_less_the_perfect_crystal_eV": {"r²SCAN": 0.44, "PBEsol": 0.78, "RPBE": 0.48}, "agreement": "The methods agree on the sign. In r²SCAN, PBEsol and RPBE the migration barrier is higher along the interface. They span 0.34 eV, or 44% of the largest.", "with_the_segregation_energy_counted": {"about": "That difference plus the segregation energy is the change in the activation energy of the flux that this defect carries, while it's dilute and in equilibrium with the perfect crystal. A strongly bound one soon fills its sites, and then gains less. Another defect may carry more.", "easiest_direction_less_the_perfect_crystal_eV": {"r²SCAN": -0.9, "PBEsol": -0.54, "RPBE": -0.74}, "agreement": "The methods agree on the sign. In r²SCAN, PBEsol and RPBE that flux has a lower activation energy along the interface. They span 0.36 eV, or 40% of the largest."}, "log10_rates": {"about": "The common logarithm of (kT/h) exp(−E/kT), per second, with that migration barrier as E. The prefactor is assumed, and entropies and correlation are left out, so it may be off by a few powers of ten. It's for a defect that is already there.", "at_100_C": {"easiest direction": {"r²SCAN": -19.9, "PBEsol": -23.4, "RPBE": -15.9, "spread": 7.5}, "perfect crystal": {"r²SCAN": -14.0, "PBEsol": -12.9, "RPBE": -9.4, "spread": 4.6}}, "at_400_C": {"easiest direction": {"r²SCAN": -5.0, "PBEsol": -7.0, "RPBE": -2.8, "spread": 4.2}, "perfect crystal": {"r²SCAN": -1.8, "PBEsol": -1.2, "RPBE": 0.8, "spread": 2.6}}}}, "structures": {"of": "the Al vacancy, at the interface, relaxed in r²SCAN", "cell_A": [[8.5906, 0.0, 0.0], [0.0, 20.2483, 0.0], [-0.2055, -1.1179, 22.9978]], "interface_at_z_A": 11.5, "symbols": "Ni Ni Ni Ni Ni Ni Ni Ni Ni Ni Ni Ni Ni Ni Ni Si Si Si Si Si Si Si Si O O O O O O O O O O O O O O O O Al Al Al Al Al Al Al Al Al Al Al Al Al Al Al Ni Ni Ni Ni Ni Ni Ni Ni Ni Ni Ni Ni Ni Ni Ni Ni Ni Ni Ni Ni Ni Ni Ni Ni Ni Ni Ni Ni Ni Ni Ni Ni Ni Ni Ni Ni Ni Ni Ni Ni Ni Ni Ni Ni Ni Ni Ni Ni Ni Ni Ni Ni Ni Ni Ni Ni Ni Ni Ni Ni Ni Ni Ni Ni Ni Ni Ni Ni Ni Ni Ni Ni Ni Ni Ni O O O O O O O O O O O O O O O O Si Si Si Si Si Si Si Si O O O O O O O O O O O O O O O O Si Si Si Si Si Si Si Si O O O O O O O O O O O O O O O O Si Si Si Si Si Si Si Si O O O O O O O O O O O O O O O O Si Si Si Si Si Si Si Si O O O O O O O O O O O O O O O O Ni Ni Al Al Al Al Al Al Al Al Al Al Al Al Al Al Al Al Al Al Al Al Al Al Al Al Al Al Al Al Al Al Al Al Al Al Al Al Al Al Al Al Al Al Al Al Al Al Al Al Al Al Al Al Al Al Al Al Al Al Al Al Al Al Al Al Al Al Al Al Al Al Al Al Al Al Al Al", "lowest_form_A": [[7.41, 20.07, 0.19], [7.31, 3.6, 0.29], [7.67, 7.64, 0.39], [7.73, 11.6, 0.33], [7.57, 15.77, 0.08], [1.77, 19.88, 0.2], [2.13, 4.27, 0.26], [1.57, 7.4, 0.3], [1.76, 11.62, 0.53], [1.49, 14.75, 22.98], [4.41, 19.92, 0.24], [4.51, 3.78, 0.38], [3.17, 9.55, 0.44], [4.38, 11.6, 0.14], [4.62, 15.63, 0.08], [6.15, -0.82, 20.42], [6.05, 14.71, 20.44], [5.92, 9.85, 20.38], [5.83, 4.63, 20.53], [1.69, 17.09, 20.41], [1.72, 12.2, 20.11], [1.8, 7.1, 20.4], [1.35, 2.23, 20.61], [6.41, 18.18, 21.43], [6.56, 13.49, 21.38], [6.09, 8.53, 21.29], [6.87, 3.85, 21.57], [2.34, 15.92, 21.35], [2.2, 10.68, 20.13], [2.33, 6.0, 21.45], [1.42, 0.97, 21.67], [5.23, 15.69, 21.45], [5.42, 11.06, 21.35], [4.89, 5.3, 21.72], [5.48, 0.41, 21.19], [1.46, 12.82, 21.64], [1.16, 8.38, 21.2], [1.01, 3.58, 21.42], [0.73, 17.83, 21.5], [0.32, 1.73, 0.01], [-0.1, 4.44, 22.55], [0.33, 8.46, 22.94], [0.19, 12.48, 23.0], [0.07, 16.78, 22.88], [2.83, 0.67, 22.97], [3.29, 5.0, 22.6], [2.36, 9.73, 21.54], [2.89, 12.56, 22.99], [3.01, 16.68, 22.89], [5.64, 0.66, 22.92], [6.07, 5.73, 0.18], [5.98, 9.55, 0.02], [5.87, 12.32, 22.56], [5.81, 16.92, 22.61], [7.42, 1.66, 2.0], [7.56, 5.67, 2.06], [7.48, 9.67, 2.05], [7.43, 13.74, 1.94], [7.37, 17.82, 1.76], [1.72, 1.56, 2.06], [1.76, 5.72, 2.18], [1.69, 9.74, 2.32], [1.76, 13.72, 2.12], [1.74, 17.77, 1.89], [4.57, 1.62, 2.06], [4.5, 5.68, 2.06], [4.72, 9.73, 2.19], [4.7, 13.74, 1.83], [4.66, 17.8, 1.84], [7.5, 3.64, 4.1], [7.44, 7.68, 4.1], [7.43, 11.78, 4.25], [7.46, 15.77, 4.02], [7.47, 19.83, 4.06], [1.68, 3.64, 4.16], [1.8, 7.71, 4.16], [1.77, 11.75, 4.28], [1.74, 15.77, 3.96], [1.67, 19.83, 4.06], [4.59, 3.63, 4.16], [4.61, 7.67, 4.07], [4.66, 11.74, 4.25], [4.63, 15.78, 3.99], [4.61, 19.82, 4.05], [7.49, 5.69, 6.14], [7.46, 9.74, 6.18], [7.5, 13.81, 6.26], [7.46, 17.78, 5.94], [7.5, 1.6, 6.13], [1.71, 5.71, 6.17], [1.76, 9.76, 6.21], [1.74, 13.76, 6.25], [1.74, 17.81, 5.78], [1.66, 1.61, 6.13], [4.61, 5.64, 6.15], [4.63, 9.74, 6.23], [4.63, 13.79, 6.2], [4.57, 17.84, 6.01], [4.6, 1.64, 6.1], [7.44, 7.71, 8.1], [7.37, 11.82, 8.42], [6.01, 16.05, 9.76], [7.5, 19.86, 8.12], [7.54, 3.67, 8.22], [1.79, 7.74, 8.12], [1.81, 11.82, 8.32], [1.77, 15.72, 8.34], [1.67, 19.91, 8.24], [1.72, 3.68, 8.27], [4.6, 7.7, 8.15], [4.67, 11.8, 8.34], [4.45, 15.88, 8.02], [4.55, 19.83, 7.98], [4.54, 3.64, 8.11], [7.47, 9.6, 10.04], [7.62, 15.84, 8.06], [0.42, 17.83, 7.87], [7.37, 1.7, 10.06], [0.32, 7.64, 10.05], [1.7, 9.72, 10.05], [1.9, 13.7, 10.22], [1.71, 17.87, 10.0], [1.81, 1.67, 10.02], [1.78, 5.68, 10.01], [4.66, 9.63, 10.04], [7.57, 17.92, 9.74], [5.92, 19.77, 10.11], [4.58, 1.67, 9.91], [4.65, 5.73, 9.95], [4.36, 17.16, 12.4], [4.58, 12.38, 11.65], [4.93, 6.83, 13.15], [4.45, 1.67, 13.12], [0.0, 15.31, 11.87], [0.39, 9.52, 13.03], [0.63, 4.2, 12.32], [0.22, -0.42, 12.28], [7.0, 17.26, 12.89], [7.62, 11.58, 11.73], [7.04, 5.59, 12.3], [7.08, 1.5, 12.69], [3.14, 14.6, 11.73], [2.72, 7.98, 12.31], [3.65, 4.11, 12.25], [2.66, 19.12, 13.01], [8.08, 16.11, 13.15], [8.09, 10.84, 13.16], [8.33, 5.2, 13.18], [8.21, 0.63, 13.4], [3.93, 13.51, 12.69], [3.79, 7.82, 13.55], [4.01, 3.13, 13.5], [3.88, 18.24, 13.54], [5.14, 19.2, 13.85], [5.08, 14.3, 13.52], [4.4, 9.25, 14.0], [5.28, 4.14, 13.94], [0.84, 17.12, 13.64], [0.37, 12.0, 13.9], [0.59, 6.63, 13.7], [0.76, 1.61, 13.98], [7.55, 15.08, 14.28], [6.74, 10.45, 13.94], [7.78, 4.59, 14.6], [7.57, -0.25, 14.61], [2.93, 12.7, 13.71], [2.96, 7.18, 14.78], [2.91, 3.05, 14.67], [3.3, 17.39, 14.8], [6.09, -0.67, 15.12], [6.08, 14.55, 14.78], [5.7, 9.65, 14.87], [6.3, 4.38, 15.22], [1.71, 17.24, 15.09], [1.75, 12.16, 14.72], [1.43, 6.93, 15.16], [1.72, 2.07, 15.18], [6.16, 18.27, 16.04], [6.22, 13.14, 15.54], [6.32, 8.3, 15.56], [6.21, 3.08, 16.14], [1.41, 15.86, 15.79], [2.04, 10.73, 15.44], [1.39, 5.64, 16.11], [2.26, 0.71, 15.87], [5.5, 15.67, 15.8], [5.29, 10.68, 16.04], [5.82, 5.7, 16.01], [5.42, 0.56, 15.92], [1.54, 13.24, 15.89], [0.92, 8.3, 15.85], [0.97, 2.97, 16.3], [1.2, 18.51, 15.92], [5.8, 16.9, 16.81], [5.72, 12.1, 16.67], [6.07, 7.16, 16.68], [5.69, 1.78, 16.94], [1.53, 14.58, 16.76], [1.54, 9.65, 16.56], [1.24, 4.35, 17.09], [1.76, -0.49, 16.81], [4.48, 17.09, 17.73], [4.39, 12.62, 17.4], [4.78, 7.52, 17.58], [4.3, 2.15, 17.67], [0.23, 14.61, 17.71], [0.36, 10.26, 17.48], [-0.1, 4.62, 17.97], [0.54, 0.01, 17.73], [7.14, 16.62, 17.66], [6.92, 11.93, 17.71], [7.4, 7.04, 17.6], [6.83, 1.35, 17.98], [2.91, 14.74, 17.59], [2.82, 9.25, 17.44], [2.6, 4.19, 17.99], [3.04, -0.95, 17.64], [8.18, 15.82, 18.57], [8.05, 11.12, 18.52], [7.96, 5.98, 18.68], [8.09, 0.71, 18.74], [3.85, 13.74, 18.43], [3.87, 8.54, 18.44], [3.62, 3.15, 18.74], [3.9, 18.33, 18.61], [5.21, 19.07, 19.16], [5.13, 14.4, 19.15], [4.81, 9.6, 19.2], [4.85, 3.88, 19.5], [0.84, 16.71, 19.08], [0.36, 12.26, 19.26], [0.65, 6.58, 19.43], [0.21, 1.93, 19.52], [7.43, 15.34, 19.9], [7.33, 10.19, 19.62], [6.74, 5.65, 19.7], [7.6, -0.41, 19.79], [2.9, 13.12, 19.56], [3.06, 7.68, 19.55], [2.78, 2.33, 19.85], [2.95, 17.93, 19.85], [4.46, 17.86, 9.62], [7.39, 5.62, 10.14], [0.36, 3.67, 2.02], [0.37, 7.72, 2.26], [0.28, 11.74, 2.33], [0.33, 15.74, 1.97], [0.27, 19.83, 2.04], [3.12, 3.6, 2.24], [3.2, 7.75, 2.06], [3.27, 11.71, 2.26], [3.18, 15.75, 1.95], [3.12, 19.82, 2.12], [6.0, 3.68, 2.2], [6.01, 7.66, 2.08], [6.05, 11.72, 2.09], [6.06, 15.76, 1.98], [6.0, 19.87, 2.06], [0.31, 5.67, 4.14], [0.29, 9.73, 4.22], [0.3, 13.78, 4.16], [0.26, 17.78, 3.88], [0.28, 1.61, 4.07], [3.16, 5.67, 4.16], [3.22, 9.73, 4.2], [3.21, 13.77, 4.12], [3.2, 17.78, 3.92], [3.14, 1.6, 4.11], [6.04, 5.66, 4.1], [6.07, 9.72, 4.16], [6.04, 13.77, 4.09], [6.04, 17.8, 3.96], [6.04, 1.62, 4.09], [0.31, 7.72, 6.15], [0.3, 11.77, 6.29], [0.38, 15.83, 6.11], [0.31, 19.77, 6.14], [0.3, 3.67, 6.19], [3.2, 7.71, 6.15], [3.21, 11.78, 6.26], [3.14, 15.78, 6.03], [3.12, 19.86, 6.04], [3.12, 3.65, 6.14], [6.02, 7.69, 6.12], [6.06, 11.8, 6.28], [6.04, 15.79, 6.08], [6.05, 19.84, 6.05], [6.07, 3.64, 6.15], [0.3, 9.74, 8.18], [6.05, 13.93, 8.37], [0.29, 1.65, 8.19], [0.28, 5.73, 8.22], [3.19, 9.75, 8.2], [3.25, 13.8, 8.26], [2.93, 17.84, 7.88], [3.13, 1.62, 8.05], [3.16, 5.68, 8.13], [6.06, 9.74, 8.17], [8.89, 13.78, 8.35], [6.1, 17.83, 7.94], [6.05, 1.56, 8.08], [6.08, 5.67, 8.1], [0.33, 11.73, 10.33], [0.24, 15.95, 10.24], [0.14, -0.3, 10.34], [0.38, 3.63, 10.61], [0.89, 8.1, 12.2], [3.25, 11.61, 10.39], [3.4, 16.24, 10.97], [3.27, -0.37, 10.16], [3.24, 3.71, 10.47], [3.11, 7.69, 10.44], [6.01, 11.57, 10.63], [5.96, 17.7, 11.56], [5.57, 1.05, 11.93], [5.97, 3.66, 10.04], [6.08, 7.68, 10.22], [5.24, 5.37, 12.28], [1.3, 18.39, 12.22]], "top_of_the_easiest_route_A": [[7.41, 20.07, 0.19], [7.31, 3.6, 0.29], [7.67, 7.64, 0.39], [7.73, 11.6, 0.33], [7.57, 15.77, 0.08], [1.77, 19.88, 0.2], [2.13, 4.27, 0.26], [1.57, 7.4, 0.3], [1.76, 11.62, 0.53], [1.49, 14.75, 22.98], [4.41, 19.92, 0.24], [4.51, 3.78, 0.38], [3.17, 9.55, 0.44], [4.38, 11.6, 0.14], [4.62, 15.63, 0.08], [6.15, -0.82, 20.42], [6.05, 14.71, 20.44], [5.92, 9.85, 20.38], [5.83, 4.63, 20.53], [1.69, 17.09, 20.41], [1.72, 12.2, 20.11], [1.8, 7.1, 20.4], [1.35, 2.23, 20.61], [6.41, 18.18, 21.43], [6.56, 13.49, 21.38], [6.09, 8.53, 21.29], [6.87, 3.85, 21.57], [2.34, 15.92, 21.35], [2.2, 10.68, 20.13], [2.33, 6.0, 21.45], [1.42, 0.97, 21.67], [5.23, 15.69, 21.45], [5.42, 11.06, 21.35], [4.89, 5.3, 21.72], [5.48, 0.41, 21.19], [1.46, 12.82, 21.64], [1.16, 8.38, 21.2], [1.01, 3.58, 21.42], [0.73, 17.83, 21.5], [0.32, 1.73, 0.01], [-0.1, 4.44, 22.55], [0.33, 8.46, 22.94], [0.19, 12.48, 23.0], [0.07, 16.78, 22.88], [2.83, 0.67, 22.97], [3.29, 5.0, 22.6], [2.36, 9.73, 21.54], [2.89, 12.56, 22.99], [3.01, 16.68, 22.89], [5.64, 0.66, 22.92], [6.07, 5.73, 0.18], [5.98, 9.55, 0.02], [5.87, 12.32, 22.56], [5.81, 16.92, 22.61], [7.42, 1.67, 1.99], [7.56, 5.67, 2.07], [7.48, 9.68, 2.06], [7.43, 13.75, 1.92], [7.38, 17.83, 1.77], [1.73, 1.58, 2.05], [1.76, 5.72, 2.18], [1.7, 9.75, 2.33], [1.76, 13.72, 2.1], [1.74, 17.78, 1.9], [4.57, 1.63, 2.06], [4.5, 5.69, 2.07], [4.72, 9.73, 2.19], [4.7, 13.75, 1.83], [4.66, 17.81, 1.83], [7.5, 3.66, 4.09], [7.44, 7.69, 4.11], [7.42, 11.79, 4.24], [7.46, 15.79, 4.0], [7.47, 19.85, 4.04], [1.68, 3.67, 4.16], [1.8, 7.74, 4.18], [1.78, 11.76, 4.26], [1.76, 15.78, 3.96], [1.69, 19.84, 4.06], [4.59, 3.66, 4.16], [4.61, 7.69, 4.09], [4.68, 11.76, 4.24], [4.63, 15.81, 3.98], [4.6, 19.84, 4.04], [7.49, 5.73, 6.15], [7.44, 9.77, 6.2], [7.47, 13.83, 6.2], [7.51, 17.82, 5.97], [7.5, 1.66, 6.12], [1.72, 5.75, 6.19], [1.75, 9.79, 6.22], [1.77, 13.78, 6.16], [1.72, 17.84, 5.91], [1.68, 1.66, 6.12], [4.61, 5.67, 6.14], [4.65, 9.75, 6.24], [4.64, 13.82, 6.19], [4.59, 17.87, 5.98], [4.61, 1.68, 6.09], [7.43, 7.81, 8.15], [7.41, 11.9, 8.4], [7.6, 15.86, 8.03], [7.48, 19.89, 8.1], [7.55, 3.7, 8.22], [1.79, 7.76, 8.14], [1.78, 11.81, 8.18], [1.8, 15.84, 8.18], [1.7, 19.91, 8.17], [1.72, 3.71, 8.27], [4.61, 7.74, 8.18], [4.66, 11.81, 8.3], [6.06, 15.96, 9.86], [4.6, 19.88, 7.98], [4.55, 3.69, 8.11], [7.5, 9.67, 10.18], [7.54, 13.95, 10.06], [7.46, 17.94, 9.78], [7.39, 1.72, 10.03], [0.28, 7.62, 10.06], [1.69, 9.53, 10.01], [1.93, 14.03, 10.16], [1.79, 17.88, 10.01], [1.82, 1.66, 10.0], [1.76, 5.69, 10.03], [4.63, 9.7, 10.09], [4.51, 15.89, 8.02], [5.94, 19.83, 10.14], [4.59, 1.7, 9.9], [4.68, 5.75, 9.97], [4.36, 17.17, 12.44], [4.88, 12.49, 11.82], [4.96, 6.79, 13.19], [4.46, 1.66, 13.11], [-0.04, 15.32, 11.86], [0.4, 9.34, 13.06], [0.64, 4.15, 12.34], [0.21, -0.42, 12.28], [7.01, 17.27, 12.95], [7.42, 11.06, 11.66], [7.07, 5.57, 12.32], [7.1, 1.52, 12.72], [3.21, 14.6, 11.7], [2.78, 7.95, 12.29], [3.66, 4.11, 12.26], [2.65, 19.11, 13.07], [8.06, 16.1, 13.18], [8.1, 10.66, 13.1], [8.35, 5.16, 13.21], [8.22, 0.63, 13.41], [4.0, 13.51, 12.69], [3.84, 7.83, 13.55], [4.02, 3.12, 13.5], [3.86, 18.24, 13.58], [5.14, 19.18, 13.88], [4.98, 14.42, 13.63], [4.48, 9.26, 13.94], [5.3, 4.13, 13.95], [0.85, 17.09, 13.64], [0.43, 11.91, 13.64], [0.65, 6.57, 13.7], [0.78, 1.59, 13.99], [7.53, 15.05, 14.28], [6.89, 10.4, 14.14], [7.78, 4.59, 14.63], [7.56, -0.26, 14.61], [2.95, 12.68, 13.66], [2.98, 7.24, 14.79], [2.92, 3.04, 14.68], [3.29, 17.37, 14.84], [6.1, -0.68, 15.14], [6.06, 14.56, 14.82], [5.73, 9.63, 14.91], [6.3, 4.37, 15.24], [1.7, 17.23, 15.1], [1.73, 12.13, 14.6], [1.46, 6.93, 15.17], [1.74, 2.06, 15.19], [6.16, 18.27, 16.07], [6.19, 13.12, 15.54], [6.27, 8.25, 15.58], [6.23, 3.05, 16.14], [1.38, 15.86, 15.79], [1.98, 10.72, 15.4], [1.44, 5.63, 16.11], [2.28, 0.71, 15.88], [5.55, 15.66, 15.89], [5.25, 10.65, 16.06], [5.8, 5.66, 16.06], [5.42, 0.55, 15.93], [1.43, 13.23, 15.75], [0.91, 8.28, 15.87], [0.98, 2.96, 16.31], [1.18, 18.51, 15.91], [5.83, 16.91, 16.86], [5.71, 12.07, 16.67], [6.04, 7.12, 16.71], [5.69, 1.76, 16.95], [1.5, 14.53, 16.7], [1.53, 9.65, 16.54], [1.26, 4.35, 17.09], [1.75, -0.5, 16.81], [4.5, 17.08, 17.77], [4.4, 12.58, 17.44], [4.76, 7.48, 17.62], [4.3, 2.14, 17.68], [0.21, 14.58, 17.68], [0.38, 10.25, 17.5], [-0.08, 4.62, 17.96], [0.54, 0.0, 17.73], [7.17, 16.67, 17.72], [6.93, 11.9, 17.69], [7.39, 7.03, 17.61], [6.82, 1.34, 17.99], [2.88, 14.66, 17.52], [2.83, 9.26, 17.41], [2.61, 4.18, 18.01], [3.03, -0.98, 17.64], [8.2, 15.8, 18.57], [8.06, 11.11, 18.52], [7.96, 5.97, 18.68], [8.09, 0.7, 18.74], [3.84, 13.72, 18.42], [3.86, 8.55, 18.44], [3.62, 3.14, 18.75], [3.9, 18.33, 18.62], [5.2, 19.09, 19.16], [5.11, 14.41, 19.15], [4.81, 9.6, 19.2], [4.86, 3.88, 19.51], [0.87, 16.67, 19.08], [0.36, 12.26, 19.26], [0.65, 6.56, 19.43], [0.21, 1.92, 19.52], [7.44, 15.32, 19.9], [7.33, 10.19, 19.63], [6.75, 5.64, 19.7], [7.6, -0.42, 19.8], [2.9, 13.13, 19.57], [3.04, 7.7, 19.56], [2.78, 2.32, 19.85], [2.95, 17.95, 19.87], [4.59, 17.88, 9.69], [7.39, 5.62, 10.16], [0.37, 3.68, 2.02], [0.38, 7.73, 2.27], [0.28, 11.74, 2.33], [0.33, 15.75, 1.97], [0.28, 19.84, 2.03], [3.12, 3.62, 2.24], [3.2, 7.76, 2.06], [3.27, 11.72, 2.26], [3.18, 15.76, 1.94], [3.12, 19.83, 2.11], [6.0, 3.69, 2.2], [6.01, 7.67, 2.09], [6.05, 11.73, 2.08], [6.06, 15.78, 1.98], [6.0, 19.88, 2.05], [0.32, 5.7, 4.15], [0.28, 9.75, 4.23], [0.3, 13.79, 4.12], [0.28, 17.8, 3.91], [0.29, 1.64, 4.06], [3.16, 5.7, 4.16], [3.23, 9.74, 4.22], [3.23, 13.78, 4.09], [3.19, 17.8, 3.94], [3.14, 1.62, 4.11], [6.04, 5.68, 4.11], [6.07, 9.73, 4.17], [6.04, 13.79, 4.06], [6.05, 17.83, 3.95], [6.04, 1.64, 4.08], [0.31, 7.76, 6.17], [0.28, 11.8, 6.26], [0.36, 15.8, 6.05], [0.3, 19.87, 6.08], [0.31, 3.7, 6.19], [3.2, 7.74, 6.17], [3.24, 11.79, 6.24], [3.16, 15.82, 6.02], [3.14, 19.89, 6.04], [3.12, 3.69, 6.15], [6.03, 7.72, 6.15], [6.06, 11.82, 6.3], [6.04, 15.83, 6.05], [6.06, 19.88, 6.03], [6.08, 3.68, 6.15], [0.27, 9.81, 8.2], [0.39, 13.82, 8.24], [0.37, 17.87, 7.98], [0.3, 1.67, 8.17], [0.28, 5.77, 8.23], [3.2, 9.8, 8.23], [3.22, 13.82, 8.21], [3.1, 17.9, 7.93], [3.14, 1.66, 8.05], [3.17, 5.72, 8.15], [6.06, 9.82, 8.26], [6.07, 17.85, 7.92], [6.06, 1.63, 8.07], [6.09, 5.72, 8.11], [-2.49, 11.89, 10.71], [0.29, 16.03, 10.24], [0.14, -0.3, 10.34], [0.39, 3.62, 10.62], [0.95, 7.96, 12.21], [1.81, 11.74, 10.51], [3.5, 16.24, 11.0], [3.31, -0.36, 10.14], [3.25, 3.73, 10.48], [3.18, 7.66, 10.43], [6.0, 13.93, 8.32], [5.96, 17.75, 11.65], [5.6, 1.1, 11.93], [5.98, 3.66, 10.04], [6.09, 7.73, 10.22], [5.26, 5.36, 12.3], [1.3, 18.4, 12.24]]}, "run_times": ["search for forms and paths on the learned potential PET-MAD (319 atoms): 39,073 s on 16 vCPUs (AMD EPYC).", "r²SCAN relaxations of forms, paths and saddles in the DFT code, 53 runs (319 atoms): 273 to 4,091 s each on 16 vCPUs (AMD EPYC, AMD EPYC 9755, Intel Xeon).", "search for forms and paths on the learned potential PET-MAD, 8 runs (127 to 319 atoms): 6 to 11,351 s each on 8 vCPUs (AMD EPYC).", "r²SCAN single point, with a search for lower electronic states, in the DFT code, 8 runs (319 atoms): 1,715 to 2,732 s each on 32 vCPUs (Intel Xeon 6975P-C, Intel Xeon Platinum 8488C).", "r²SCAN single point, with a search for lower electronic states, in the DFT code, 19 runs (319 atoms): 101 to 203 s each on one H100.", "r²SCAN single point, with a search for lower electronic states, in the DFT code, in which at least one calculation stopped for want of memory, 6 runs (319 atoms): 1,852 to 2,641 s each on 32 vCPUs (Intel Xeon 6975P-C).", "PBEsol stresses of the perfect crystal, for its lattice, in the DFT code (2 atoms): 5 s on 16 vCPUs (AMD EPYC).", "PBEsol single point, with a search for lower electronic states, in the DFT code, 5 runs (319 atoms): 41 to 46 s each on one H100.", "RPBE stresses of the perfect crystal, for its lattice, in the DFT code (2 atoms): 7 s on 16 vCPUs (AMD EPYC).", "RPBE single point, with a search for lower electronic states, in the DFT code, 5 runs (319 atoms): 44 to 50 s each on one H100.", "r²SCAN single point, with a search for lower electronic states, in the DFT code, 11 runs (127 to 320 atoms): 32 to 96 s each on one H200.", "PBEsol single point, with a search for lower electronic states, in the DFT code, 4 runs (127 to 320 atoms): 18 to 37 s each on one H200.", "RPBE single point, with a search for lower electronic states, in the DFT code, 4 runs (127 to 320 atoms): 20 to 40 s each on one H200.", "r²SCAN relaxations of forms, paths and saddles in the DFT code, 6 runs (127 atoms): 235 to 1,005 s each on 8 vCPUs (AMD EPYC, Intel Xeon)."]}